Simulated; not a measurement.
{"formula": "V14MoAl", "space_group": "Cmmm", "property": "Bader charges", "method": {"name": "r²SCAN, with Bader's analysis of the density", "program": "our DFT code", "known_error": "In our tests on over 100 crystals, our DFT code's and VASP's mean charges of an element differed by 0.01 e in the median, and by about 0.3 e at most, in perchlorates, where our DFT code's match a calculation with all the electrons."}, "notes": ["Sites are numbered by element in the order of the structure's list, and are given only where an element's atoms differ by 0.05 e or more.", "A Bader charge is not an oxidation state: in a salt it's usually smaller, and in an alloy it also counts how the atoms share the space.", "Our own script averages the atoms' charges, and gives any maximum of the density on a bond between two like atoms of a non-metal or metalloid to those atoms.", "Electrons between the atoms, as in an electride, count as an atom's unless the density has a maximum there."], "caution": "The crystal's structure or ground state is in some doubt; see the notes after the results.", "structure": {"cell": {"a": 6.025, "b": 8.675, "c": 8.364}, "sites": [["V", "2a", 0, 0, 0], ["V", "2b", 0.5, 0, 0], ["V", "4e", 0.25, 0.25, 0], ["V", "4f", 0.25, 0.25, 0.5], ["V", "8n", 0, 0.2431, 0.2476], ["V", "8o", 0.2615, 0, 0.2429], ["Mo", "2c", 0.5, 0, 0.5], ["Al", "2d", 0, 0, 0.5]], "relaxed_in": "r²SCAN", "starting_structure": "a guess, made by putting other elements into another crystal's structure, and relaxing or resizing it with learned potentials"}, "values": {"mean_charges_e": {"V": 0.1, "Mo": -1.09, "Al": -0.29}, "charges_of_unlike_sites_e": {"V1": 0.05, "V2": -0.03, "V3": 0.06, "V4": 0.21, "V5": 0.1, "V6": 0.1}, "mean_basin_volumes_Å3": {"V": 13.2, "Mo": 19.5, "Al": 14.7}}, "ground_state": {"method": "r²SCAN", "program": "our DFT code", "energy_above_hull_meV_per_atom": 30, "magnetic_order": "antiferromagnetic"}, "notes_on_the_results": {"notes": ["The remaining notes are on the crystal's structure and ground state.", "DFT often gives a metal weak moments that the real one lacks, so this one's may not be real.", "In its magnetic order, a distortion strains the crystal by up to 0.4% and shifts atoms by up to 0.03 Å, which is averaged out in the structure that is given."]}, "run_times": {"this_property": ["Our DFT code, r²SCAN single point with Bader charges (32 atoms, 480 k-points, spin-polarised): 75 min on 16 vCPUs (Intel Xeon)."]}}